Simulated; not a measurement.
{"property": "nucleation of a metal on a surface: a small cluster, flat against heaped", "metal": "Mo", "atoms": 6, "substrate": "monolayer 1T-HfS₂", "series": ["Mo clusters on monolayer 1T-HfS₂, by the number of atoms", "Clusters of 6 atoms on monolayer 1T-HfS₂, by the metal", "Clusters of 6 Mo atoms, by the substrate"], "slab": "It's one free-standing layer. Its cell has 48 atoms.", "method": "Plane-wave PAW DFT, with a dipole correction, a 2×2 k-mesh and 0.03 eV of Gaussian smearing, from which the energies are extrapolated to none. r²SCAN+rVV10 (cutoff 450 eV) chose the structures. PBEsol (420 eV) and rev-vdW-DF2 (420 eV) relaxed those again wherever they give a value, with no wider search. Each of these has its own lattice constant. HSE06+D3(BJ) (420 eV) gives single points on r²SCAN+rVV10's structures. In the DFT code each final energy had a search for lower electronic states with collinear spins, which doesn't try every magnetic order. There is no spin–orbit, zero-point or thermal term, and no vibrations were calculated. The free atom is in each method's lowest state, which needn't be the real atom's.", "search": "The learned potentials PET-MAD-S v1.6.0 and PET-OMat-S v1.0.0 (with D3) and a third one relaxed 550 random, grown and altered starts, and any that split or came within 4.3 Å of its periodic image was dropped. r²SCAN+rVV10 at 450 eV on a 1×1 k-mesh shifted off Γ began to relax 28 of their low structures, and went on with 8, of which 4 had the full settings. A potential also chose some of the relaxations' steps, but every structure here ends on DFT's own forces (at most 0.06 eV/Å, or 0.08 in the other relaxed methods).", "definitions": "A cluster is heaped if an atom sits on top of others, or stands over 1.2 Å above one and clearly further from the slab, so an upright one counts. Any other is called flat, and can be tilted, puckered or even three-dimensional. Either may be a saddle. One under which a bond of the slab has parted counts apart, as reacted. Reactions, alloying and defects weren't searched for. But for their difference, the energies are of the lower of flat and heaped, and a positive binding is a gain.", "known_errors": "This method missed our own marks against measurements. In r²SCAN+rVV10, dimers' binding on metals had a median error of 47% (0.09 eV; always guessing the measured median gives 34%), too strong in 6 of 14, with the right sign in 10 of 11 changes over 0.1 eV. Lone atoms' binding, nearly all on metals, had a median error of 26% (0.53 eV; always guessing the measured median gives 15%), too strong in 21 of 26, with the right sign in 48 of 62 changes over 0.1 eV. Whether the flat cluster of six is the lower gave the observed wetting in 50 of 59 pairs, and wrongly said 'wets' in 9 and 'does not wet' in 0, while guessing that metals alone are wetted gets 50. No nitride, silica or passivated face was among these. A search of twice the effort from another seed, on 25 random pairs of this sort, ended over 0.1 eV lower for 8 of 129 structures and as much higher for 1 (by at most 1.2 eV, or 11% of that one's binding against free atoms). It found 6 forms that the first hadn't, and missed 3. With a denser mesh (and a metal one layer thicker) or a wider sheet, the binding per atom of 12 clusters of four against free atoms moved by at most 0.09 eV (2%). Heaped less flat moved by at most 0.11 eV (10% of its mean size), but for one case whose new search missed the lowest heap, by 2.0 eV.", "doubts": ["Some of these results are doubtful; see the notes after them."], "note": "Its flat form's atoms differ in height by 1.5 Å, so that form isn't a level layer.", "energies_eV": {"heaped less flat, for the whole cluster (positive if flat is lower)": {"r²SCAN+rVV10": -1.8, "PBEsol": -1.87, "rev-vdW-DF2": -1.8, "HSE06+D3(BJ)": -1.4}, "binding per atom, against lone adatoms": {"r²SCAN+rVV10": 0.53, "PBEsol": 0.36, "rev-vdW-DF2": 0.49, "HSE06+D3(BJ)": 0.27}, "binding of the last atom, against a lone adatom": {"r²SCAN+rVV10": 1.17, "PBEsol": 0.67, "rev-vdW-DF2": 0.94}, "energy per atom over the bulk metal": {"r²SCAN+rVV10": 2.38, "PBEsol": 2.13, "rev-vdW-DF2": 2.18}, "binding per atom, against free atoms": {"r²SCAN+rVV10": 3.6, "PBEsol": 4.99, "rev-vdW-DF2": 4.58, "HSE06+D3(BJ)": 3.58}, "binding against two clusters, of 4 and 2 atoms": {"r²SCAN+rVV10": 2.08, "PBEsol": 1.75, "rev-vdW-DF2": 1.84, "HSE06+D3(BJ)": 1.83}, "binding against two clusters, of 3 and 3 atoms": {"r²SCAN+rVV10": 2.68, "PBEsol": 2.59, "rev-vdW-DF2": 2.63}}, "agreement_on_the_sign": {"heaped less flat, for the whole cluster (positive if flat is lower)": "all 4 methods agree", "binding per atom, against lone adatoms": "all 4 methods agree"}, "reacted_over_the_lowest_intact_in_r²SCAN+rVV10_eV": -1.5, "structures_in_r²SCAN+rVV10": {"surface_cell_ang": [[14.53, 0.0], [7.27, 12.59]], "flat": {"shape": "three-dimensional", "raised_atoms": 0, "distances_between_neighbours_ang": [2.16, 2.25, 2.49, 2.62, 2.67, 2.73, 2.73, 2.78, 3.05], "each_atom's_nearest_in_the_slab_ang": ["S 2.45", "S 2.37, S 2.37, S 2.44", "S 2.39, S 2.58", "S 2.56", "S 2.32, S 2.37, S 2.42", "S 2.50"], "heights_over_the_clean_slab's_highest_atom_but_H_ang": [2.23, 0.87, 1.58, 2.21, 0.83, 2.38], "largest_move_of_a_slab_atom_but_H_ang": 0.32, "bader_charge_e": 2.15, "atoms'_Hirshfeld_moments_muB": [0.6, -0.9, -0.6, 1.2, 0.6, -0.8], "moment_of_the_cell_muB": 0.0, "highest_filled_and_lowest_empty_level_on_the_mesh_from_the_vacuum_eV": [-4.55, -4.26], "binding_within_the_cluster_lifted_off_and_frozen_eV": 10.48, "binding_of_that_frozen_cluster_to_the_slab_eV": 9.34, "distance_to_its_periodic_image_ang": 7.7, "atoms_from_its_middle_ang": ["Mo 0.08 1.26 0.55", "Mo -1.44 3.07 -0.81", "Mo -1.98 0.61 -0.10", "Mo -0.35 -1.48 0.53", "Mo 2.03 -2.80 -0.85", "Mo 1.65 -0.66 0.69"], "nearest_slab_atoms_ang": ["S 2.22 -0.67 -1.74", "S -3.52 2.16 -1.47", "S 0.22 -4.14 -1.60", "S 0.64 2.26 -1.62", "S -1.53 -1.09 -1.71", "S 3.97 -4.07 -1.52", "S -1.44 5.40 -1.55", "Hf 0.50 -2.03 -3.12", "Hf -1.45 1.25 -2.99", "Hf 3.91 -2.02 -3.06", "Hf -3.28 4.29 -2.97", "Hf 2.14 -5.08 -3.03", "Hf 0.34 4.35 -3.13"]}, "heaped": {"shape": "three-dimensional", "raised_atoms": 3, "distances_between_neighbours_ang": [2.38, 2.39, 2.4, 2.55, 2.55, 2.56, 2.56, 2.56, 2.56, 2.85, 2.85, 2.85], "each_atom's_nearest_in_the_slab_ang": ["S 3.82", "S 2.28, S 2.50, S 2.50", "S 2.28, S 2.50, S 2.50", "S 2.29, S 2.50, S 2.50", "S 3.83", "S 3.84"], "heights_over_the_clean_slab's_highest_atom_but_H_ang": [2.96, 0.91, 0.92, 0.92, 2.96, 2.97], "largest_move_of_a_slab_atom_but_H_ang": 0.67, "bader_charge_e": 2.18, "atoms'_Hirshfeld_moments_muB": [0.0, 0.5, 0.5, 0.5, 0.0, 0.0], "moment_of_the_cell_muB": 2.0, "highest_filled_and_lowest_empty_level_on_the_mesh_from_the_vacuum_eV": [-3.99, -3.74], "binding_within_the_cluster_lifted_off_and_frozen_eV": 13.24, "binding_of_that_frozen_cluster_to_the_slab_eV": 8.38, "distance_to_its_periodic_image_ang": 11.7, "atoms_from_its_middle_ang": ["Mo 1.20 -0.70 1.02", "Mo 1.42 0.82 -1.03", "Mo 0.00 -1.64 -1.02", "Mo -1.43 0.82 -1.02", "Mo 0.00 1.38 1.03", "Mo -1.19 -0.69 1.03"], "nearest_slab_atoms_ang": ["S 0.00 0.00 -2.61", "S 3.58 -0.08 -1.91", "S 1.86 -3.06 -1.92", "S 1.71 3.14 -1.91", "S -1.86 -3.06 -1.92", "S -1.72 3.14 -1.92", "S -3.58 -0.08 -1.92", "Hf 1.84 -1.06 -3.69", "Hf 0.00 2.13 -3.69", "Hf -1.85 -1.06 -3.69", "Hf 3.61 2.09 -3.29", "Hf 0.00 -4.17 -3.29"]}, "reacted": {"shape": "three-dimensional", "distances_between_neighbours_ang": [2.34, 2.35, 2.35, 2.64, 2.67, 2.67, 2.7, 2.7, 2.72, 2.72, 2.73, 2.73], "each_atom's_nearest_in_the_slab_ang": ["S 2.44", "S 2.43, S 2.43, S 2.57, Hf 2.73", "S 2.45, S 2.46, S 2.65, S 2.68", "S 2.45, S 2.46, S 2.65, S 2.68", "S 2.39", "S 2.44"], "heights_over_the_clean_slab's_highest_atom_but_H_ang": [2.36, 0.13, 0.0, 0.0, 2.28, 2.36], "slab_bonds_parted": {"Hf–S": 3}, "largest_move_of_a_slab_atom_but_H_ang": 1.02, "bader_charge_e": 2.01, "atoms'_Hirshfeld_moments_muB": [0.0, 0.0, 0.0, 0.0, 0.0, 0.0], "moment_of_the_cell_muB": 0.0, "highest_filled_and_lowest_empty_level_on_the_mesh_from_the_vacuum_eV": [-4.24, -4.05], "distance_to_its_periodic_image_ang": 11.9, "atoms_from_its_middle_ang": ["Mo 0.04 -1.33 1.17", "Mo -1.38 -0.80 -1.06", "Mo 1.29 -0.78 -1.19", "Mo -0.03 1.51 -1.19", "Mo 1.22 0.70 1.09", "Mo -1.13 0.70 1.17"], "nearest_slab_atoms_ang": ["S 2.39 1.38 -0.88", "S -2.45 1.37 -0.77", "S -0.04 -2.81 -0.77", "S -3.60 -2.08 -1.18", "S -0.01 2.16 -3.76", "S 1.86 -1.09 -3.76", "S 3.63 -2.08 -1.06", "S 0.01 4.18 -1.06", "Hf -0.40 -0.23 -3.54", "Hf -1.95 3.27 -2.52", "Hf 1.86 -3.32 -2.52", "Hf -3.65 -0.06 -2.79", "Hf -1.88 -3.13 -2.79", "Hf 3.82 0.04 -2.59", "Hf 1.94 3.29 -2.59"]}}, "states_in_HSE06+D3(BJ)": {"flat": {"moment_of_the_cell_muB": 0.0, "highest_filled_and_lowest_empty_level_on_the_mesh_from_the_vacuum_eV": [-4.64, -4.04]}, "heaped": {"moment_of_the_cell_muB": 2.0, "highest_filled_and_lowest_empty_level_on_the_mesh_from_the_vacuum_eV": [-4.03, -3.5]}, "clean slab": {"band_edges_from_the_vacuum_on_a_3x3_mesh_through_Gamma_eV": [-7.02, -4.89]}, "D3's_part_of_heaped_less_flat_which_can_jump_with_coordination_eV": 0.35}, "lone_adatom": {"binding_against_the_free_atom_eV": {"r²SCAN+rVV10": 3.08, "PBEsol": 4.63, "rev-vdW-DF2": 4.08, "HSE06+D3(BJ)": 3.31}, "in_r²SCAN+rVV10": {"each_atom's_nearest_in_the_slab_ang": ["S 2.32, S 2.33, S 2.33"], "heights_over_the_clean_slab's_highest_atom_but_H_ang": [0.75], "largest_move_of_a_slab_atom_but_H_ang": 0.17, "bader_charge_e": 0.68, "atoms'_Hirshfeld_moments_muB": [0.0], "moment_of_the_cell_muB": 0.0, "highest_filled_and_lowest_empty_level_on_the_mesh_from_the_vacuum_eV": [-5.76, -4.69]}}, "free_atom's_unpaired_electrons": {"r²SCAN+rVV10": 6.0, "PBEsol": 6.0, "rev-vdW-DF2": 6.0, "HSE06+D3(BJ)": 6.0}, "bulk_metal_cohesive_energy_eV": {"r²SCAN+rVV10": 5.99, "PBEsol": 7.12, "rev-vdW-DF2": 6.76}, "clean_slab_in_r²SCAN+rVV10": {"band_edges_from_the_vacuum_on_a_3x3_mesh_through_Gamma_eV": [-6.71, -5.08]}, "other_runs": "Those of the lone adatom, the clean slab and the other references are in this pair's record of two atoms, and each smaller cluster's in its own.", "notes_on_the_results": {"doubts": ["With 2, 3, 4, 5 and 6 Mo a reacted structure lies lower in r²SCAN+rVV10, so the intact ones that the energies use are only metastable.", "The program questioned the state or energy of the flat cluster in r²SCAN+rVV10 (unconfirmed_state)."]}, "run_times": ["relaxations with a learned potential, and not DFT, 5 runs (54 atoms): 1 to 17 s each on one shared H100.", "search for a cluster's structures on the learned potential PET-MAD-S v1.6.0 (54 atoms): 358 s on 8 vCPUs (AMD EPYC).", "search for a cluster's structures on the learned potential PET-OMat-S v1.0.0 (54 atoms): 561 s on 8 vCPUs (AMD EPYC).", "r²SCAN+rVV10 points of a first look at a cluster, in the DFT code, 14 runs (54 atoms): 245 to 1,076 s each on 8 vCPUs (AMD EPYC, AMD EPYC 9755, Intel Xeon).", "r²SCAN+rVV10 points of a first look at a cluster (first steps chosen on PET-MAD-S v1.6.0, corrected to them), in the DFT code, 8 runs (54 atoms): 277 to 1,674 s each on 8 vCPUs (AMD EPYC, AMD EPYC 9755, Intel Xeon).", "r²SCAN+rVV10 points of a first look at a cluster (first steps chosen on PET-OMat-S v1.0.0, corrected to them), in the DFT code, 6 runs (54 atoms): 282 to 1,189 s each on 8 vCPUs (AMD EPYC, Intel Xeon).", "r²SCAN+rVV10 points that relax a cluster, in the DFT code, 2 runs (54 atoms): 264 to 1,032 s each on 8 vCPUs (AMD EPYC 9755, Intel Xeon).", "r²SCAN+rVV10 points that relax a cluster (first steps chosen on PET-OMat-S v1.0.0, corrected to them), in the DFT code, 3 runs (54 atoms): 238 to 821 s each on 8 vCPUs (AMD EPYC, Intel Xeon).", "r²SCAN+rVV10 points that relax a cluster (first steps chosen on PET-MAD-S v1.6.0, corrected to them), in the DFT code, 3 runs (54 atoms): 196 to 711 s each on 8 vCPUs (AMD EPYC, Intel Xeon).", "r²SCAN+rVV10 points that relax a cluster, with the search for lower states, in the DFT code (54 atoms): 4,045 s on 16 vCPUs (AMD EPYC 9755).", "r²SCAN+rVV10 points that relax a cluster, with the search for lower states (first steps chosen on PET-OMat-S v1.0.0, corrected to them), in the DFT code, 2 runs (54 atoms): 647 to 1,972 s each on 16 vCPUs (AMD EPYC 9R45, Intel Xeon).", "r²SCAN+rVV10 points that relax a cluster, with the search for lower states (first steps chosen on PET-MAD-S v1.6.0, corrected to them), in the DFT code (54 atoms): 351 s on 16 vCPUs (AMD EPYC).", "PBEsol points that relax a cluster, with the search for lower states, in the DFT code (54 atoms): 623 s on 16 vCPUs (AMD EPYC).", "rev-vdW-DF2 points that relax a cluster, with the search for lower states, in the DFT code (54 atoms): 1,025 s on 16 vCPUs (AMD EPYC).", "HSE06+D3(BJ) single point of a cluster on its slab, with the search for lower states, in the DFT code, 2 runs (54 atoms): 1,456 to 5,096 s each on 32 vCPUs (AMD EPYC 9755, Intel Xeon).", "r²SCAN+rVV10 single points of a cluster lifted off its slab, with the search for lower states, in the DFT code, 2 runs (6 atoms): 772 to 1,375 s each on 8 vCPUs (AMD EPYC 9755).", "PBEsol points that relax a cluster, with the search for lower states (first steps chosen on PET-OMat-S v1.0.0, corrected to them), in the DFT code (54 atoms): 369 s on 16 vCPUs (AMD EPYC).", "rev-vdW-DF2 points that relax a cluster, with the search for lower states (first steps chosen on PET-OMat-S v1.0.0, corrected to them), in the DFT code (54 atoms): 332 s on 16 vCPUs (Intel Xeon)."]}